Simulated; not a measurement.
{"formula": "Nb3AsP6O24", "space_group": "R3", "property": "surface energy and band edges", "of": {"face": "(0 0 0 1)", "terminations": ["As, with 3 O at 0.22 Å beneath it as cut", "Nb, with 3 O at 0.19 Å beneath it as cut"]}, "method": {"name": "r²SCAN on a slab, with HSE06 for the band edges that are marked so", "program": "dft", "known_error": "We haven't tested such a face's values against measurement."}, "notes": ["The surface stress is rough: in our test on one face of a metal, it went from 0.8 to 1.9 N/m with the mesh and the thickness.", "The cut breaks 4.6 As–O (2.02 Å) and 4.6 Nb–O (1.97 Å) bonds per nm², for the two new faces together.", "The slab's two sides differ, so its energy and stress are their means, and any pair of numbers is in the order of the terminations.", "The slab is bare and stoichiometric. A learned potential (PET-OMat) chose its cut and starting positions, from which r²SCAN relaxed it, with its middle held. A reconstruction may have been missed.", "The remaining notes are on the crystal's structure and ground state.", "The gap in r²SCAN is typically 20 to 30% too narrow, by our tests."], "caution": "Some of these results are doubtful; see the notes after them.", "values": {"mean_surface_energy_J_per_m2": 1.16, "ionisation_energy_eV": null, "electron_affinity_eV": null, "mean_tensile_surface_stress_averaged_over_directions_N_per_m": 0.1, "outer_atoms_move_out_from_slab_middle_A": [{"As": -1.0}, {"Nb": -0.58}]}, "structure": {"cell": {"a": 8.66, "c": 22.363}, "sites": [["Nb", "3a", 0, 0, 0], ["Nb", "3a", 0, 0, 0.2161], ["Nb", "3a", 0, 0, 0.4956], ["As", "3a", 0, 0, 0.7098], ["P", "9b", 0.0089, 0.7293, 0.1059], ["P", "9b", 0.0543, 0.3866, 0.2735], ["O", "9b", 0.0207, 0.1952, 0.5493], ["O", "9b", 0.02, 0.8307, 0.1639], ["O", "9b", 0.069, 0.8625, 0.053], ["O", "9b", 0.0799, 0.8396, 0.7645], ["O", "9b", 0.1456, 0.4718, 0.9299], ["O", "9b", 0.1565, 0.6788, 0.113], ["O", "9b", 0.1797, 0.4495, 0.6199], ["O", "9b", 0.1858, 0.4516, 0.3247]], "relaxed_in": "r²SCAN", "starting_structure": "a guess, made by putting other elements into another crystal's structure, and relaxing or resizing it with learned potentials", "slab": {"atoms": 102, "thickness_A": 22.4, "surface_cell": {"a": 8.66, "b": 8.66, "gamma": 120.0}}}, "ground_state": {"method": "r²SCAN", "program": "dft", "energy_above_hull_meV_per_atom": 0, "magnetic_order": "none"}, "notes_on_the_results": {"notes": ["Once relaxed, the slab seems to have an electric field inside, which tilts its levels from one face to the other. So its levels are unreliable, and aren't given as values.", "Relaxing moves O atoms by up to 1.3 Å, so the values are of a face that has rearranged, and may no longer end as it was cut.", "The slab has next to no gap, because its faces have states of their own or charge passes between them. Moments or a larger reconstruction could open a gap and lower the energy."]}, "run_times": {"this_property": ["The learned potential PET-OMat, first guess at the structure, which DFT may not use (34 atoms): 11 s on 4 vCPUs (Intel Xeon).", "The learned potential PET-OMat, screening and relaxations of candidate slabs, 6 runs: from 2.9 min (at most 128 atoms, 1 face) to 13 min (at most 128 atoms, 9 faces) on 16 vCPUs, summing to 40 min.", "r²SCAN single point, 20 runs: from 18 s (68 atoms, 9 k-points, cell with vacuum) to 12 min (170 atoms, 35 k-points, cell with vacuum) on 16 vCPUs, summing to 73 min.", "r²SCAN single point, 5 runs (34 atoms): from 39 s to 58 s (both of those: 36 k-points) on 4 vCPUs (AMD EPYC), summing to 4.2 min.", "r²SCAN relaxation in a fixed cell, 3 runs (cell with vacuum): from 30 s (68 atoms, 4 k-points, 8 steps) to 1.9 min (102 atoms, 25 k-points, 8 steps) on 16 vCPUs (AMD EPYC), summing to 2.9 min.", "r²SCAN single point with band energies (102 atoms, 49 k-points, bands at 8 k-points, cell with vacuum): 2.5 min on 16 vCPUs (AMD EPYC).", "r²SCAN single point with band energies, 2 runs (34 atoms, bands at 1 k-point): 18 s (16 k-points) and 23 s (25 k-points) on 4 vCPUs (AMD EPYC).", "HSE06 single point with band energies (34 atoms, 25 k-points, bands at 2 k-points): 77 s on 16 vCPUs (AMD EPYC).", "HSE06 single point (68 atoms, 9 k-points, cell with vacuum): 2.4 min on 16 vCPUs (AMD EPYC).", "Together these used 33 vCPU-hours.", "These runs were for 6 cuts of its faces together."]}}